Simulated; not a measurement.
{"formula": "Ce6BO6N3", "space_group": "P2_1", "property": "a calculation that gave no result", "of": {"calculation": "the analysis of the Fermi level"}, "method": {"name": "the analysis of the Fermi level, for the crystal as relaxed in r²SCAN", "program": "dft"}, "notes": ["The remaining notes are on the crystal's structure and ground state.", "r²SCAN leaves the 4f electron of trivalent Ce at the Fermi level, which can make an insulator a metal. A partly filled 4f shell has several states in r²SCAN, and a calculation can end in one that is up to 0.1 eV per atom above the lowest.", "Without a U, r²SCAN can turn an insulating oxide or halide with moments into a metal.", "r²SCAN can give a metal moments that are too large, or that the real one lacks, and can choose the wrong order."], "caution": "The crystal's structure or ground state is in some doubt; see the notes after the results.", "structure": {"cell": {"a": 3.594, "b": 10.762, "c": 12.372, "beta": 98.33}, "sites": [["Ce", "2a", 0.0455, 0, 0.0994], ["Ce", "2a", 0.1871, 0.1737, 0.3761], ["Ce", "2a", 0.1867, 0.8152, 0.3736], ["Ce", "2a", 0.2007, 0.4944, 0.3998], ["Ce", "2a", 0.4334, 0.1779, 0.8662], ["Ce", "2a", 0.4326, 0.8104, 0.8636], ["B", "2a", 0.3596, 0.4942, 0.7189], ["O", "2a", 0.0033, 0.2338, 0.0057], ["O", "2a", 0.1218, 0.638, 0.2442], ["O", "2a", 0.1231, 0.3506, 0.2466], ["O", "2a", 0.2817, 0.8337, 0.5655], ["O", "2a", 0.284, 0.1537, 0.5667], ["O", "2a", 0.4863, 0.9924, 0.9723], ["N", "2a", 0.2995, 0.494, 0.5988], ["N", "2a", 0.3888, 0.6126, 0.7791], ["N", "2a", 0.3896, 0.3765, 0.78]], "relaxed_in": "r²SCAN", "starting_structure": "a guess, made by putting other elements into another crystal's structure, and relaxing or resizing it with learned potentials"}, "ground_state": {"method": "r²SCAN", "program": "dft", "energy_above_hull_meV_per_atom": 0, "magnetic_order": "ferrimagnetic", "kind_of_order_is_decided_in_this_method": false}, "notes_on_the_results": {"notes": ["The DFT code has no result, since this run didn't finish.", "The remaining notes are on the crystal's structure and ground state.", "The crystal's structure is within 0.1 Å of space group Cmc2_1.", "The crystal's relaxation began in space group Cmcm with 32 atoms in the primitive cell, and didn't keep that symmetry.", "The magnetic order is undecided, since the lowest states are too close to rank with confidence."]}, "run_times": {"this_calculation": ["r²SCAN single point with density of states, with its SCF unconverged, 2 runs (64 atoms, 60 k-points, 360-point k-mesh for the density of states, spin-polarised): 1.7 to 2.0 h each on 16 vCPUs (Intel Xeon).", "r²SCAN single point with density of states, out of memory (64 atoms, 60 k-points, 360-point k-mesh for the density of states, spin-polarised): 4 s on 32 vCPUs (Intel Xeon).", "Together these used 61 vCPU-hours."]}}